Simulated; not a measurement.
{"series": "The coherent twin boundary on (1 1 2) in bcc Nb, by biaxial strain", "what_changes": "the biaxial strain", "about": "These values are gathered from the members' own records, and the series may have further members that aren't given here. A pair of members is compared in the methods that have both. The methods disagree on it if two put it in opposite orders, each by more than any stated margin, and it's otherwise too close to tell if one is within that margin. Signs are counted likewise. A percentage is null where the mean size is within the margin. Agreement between methods doesn't show that they're right.", "quantities": [{"quantity": "the fault's energy, in mJ/m²", "methods_and_checks": [{"for": ["−2% of biaxial strain", "+2% of biaxial strain"], "about": "r²SCAN relaxed a member in the DFT code, with plane waves and PAW, and any other functional is a single point on that structure, scaled to its own volume but for HSE06 and TASK. The strain lies in the fault's plane, and the crystal is free along the normal. Boundaries of this sort haven't been checked against measurements. The effect of strain or of carriers hasn't been checked against measurements."}, {"for": ["none"], "about": "r²SCAN relaxed a member in the DFT code, with plane waves and PAW, and any other functional is a single point on that structure, scaled to its own volume but for HSE06 and TASK. Boundaries of this sort haven't been checked against measurements."}], "members": [{"member": "−2% of biaxial strain", "r2SCAN": 256.0, "PBEsol": 282.0, "RPBE": 248.0, "LDA": 298.0}, {"member": "none", "r2SCAN": 239.0, "PBEsol": 264.0, "RPBE": 235.0, "LDA": 273.0}, {"member": "+2% of biaxial strain", "r2SCAN": 229.0, "PBEsol": 261.0, "RPBE": 227.0, "LDA": 275.0}], "agreement": {"margin": 2.0, "all methods": {"on_each_member's_sign": {"agree": 3, "disagree": 0}, "on_each_pair's_order": {"agree": 2, "disagree": 0, "too_close_to_tell": 1}}, "PBEsol against r2SCAN": {"on_each_member's_sign": {"agree": 3, "disagree": 0}, "on_each_pair's_order": {"agree": 3, "disagree": 0}, "mean_difference": 27.7, "mean_absolute_difference_as_percent_of_the_mean_size": 11.5, "mean_absolute_difference_in_changes_between_members_as_percent_of_their_mean_size": 25.9}, "RPBE against r2SCAN": {"on_each_member's_sign": {"agree": 3, "disagree": 0}, "on_each_pair's_order": {"agree": 3, "disagree": 0}, "mean_difference": -4.67, "mean_absolute_difference_as_percent_of_the_mean_size": 1.9, "mean_absolute_difference_in_changes_between_members_as_percent_of_their_mean_size": 22.2}, "LDA against r2SCAN": {"on_each_member's_sign": {"agree": 3, "disagree": 0}, "on_each_pair's_order": {"agree": 2, "disagree": 0, "too_close_to_tell": 1}, "mean_difference": 40.7, "mean_absolute_difference_as_percent_of_the_mean_size": 16.9, "mean_absolute_difference_in_changes_between_members_as_percent_of_their_mean_size": 44.4}}}]}